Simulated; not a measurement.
{"material": "Pmc2₁ ScAlN₂(010) [wurtzite (10-10)] on I4₁/a HfGeO₄(001)", "family": "junctions of semiconductors and insulators", "design": {"substrate": "HfGeO4", "film": "ScAlN2", "fit": 1}, "method": "One abrupt interface between two stoichiometric slabs in vacuum, at 0 K, with the film strained to the substrate. Indices are on the axes of each space group's standard setting. Each crystal was relaxed beforehand in r²SCAN+rVV10 in VASP. The learned potential PET-MAD ranked its faces and endings, and with D3 chose the arrangement, and but for magnetic metals and some other magnets set the film's thinning and inner displacements and each slab's far face, which DFT holds as they are. r²SCAN+rVV10 in our DFT code (PAW, 480 eV, dipole correction) relaxed up to 6 Å on each side of the interface, and the same atoms of each slab alone, for up to three pairs of endings. The values are those of the pair with the highest work of separation less the cost of its two cuts, which is the potential's less what the bare slabs gain in DFT. Band edges are those of the unstrained bulk crystals in HSE06, plus any spin–orbit shift from r²SCAN in VASP, lined up by the atoms' potentials in each slab's middle, and followed to the interface along any field there.", "check_against_measurements": {"summary": "The valence offsets were compared with published measurements on 103 pairs, whatever face was measured, and the conduction offsets on 40, many of them derived from measured gaps. They were 0.91 and 0.93 eV off (root mean square). Half of the valence offsets were within 0.38 eV, but 19 missed by over 1 eV, and the worst by 3.9 eV. Sorted afterwards, those with a face that is said to be made neutral by a partly filled plane, or with a warning of a field, did no better than predicting no change, and those with a gap of over 6 eV were about 1.2 eV off. The work and the dipole are unchecked. About a fifth of the library was added after this comparison: most of its magnets, ordered alloys and semimetals, every crystal of over 24 atoms, and those with Pr, Nd or a noble gas.", "properties": {"valence offset": {"bar": "missed, with a mean error in a change of 0.92 eV, against a bar of 0.35 and 1.76 for predicting no change", "least_change_taken_as_resolved": "0.95 eV"}, "conduction offset": {"bar": "missed, with a mean error in a change of 0.70 eV, against a bar of 0.35 and 1.42 for predicting no change", "least_change_taken_as_resolved": "0.95 eV"}}}, "known_limit": "Our DFT code often warns that a k-mesh, which is shifted off Γ, lacks the crystal's symmetry. For 107 bulk crystals with that warning, the HSE06 gaps were within 0.1 eV of VASP's. Its effect on the slabs is untested.", "warnings": ["Under this face, ScAlN₂'s ordered cell has planes with unlike shares of Sc and Al, where a random alloy's are alike. So its bare levels and the values belong to this ordering and ending, and needn't be the alloy's.", "ScAlN₂ is a small ordered cell, which stands for a crystal whose mixed atoms are usually disordered. Its gap and band edges may differ from a random one's by a few tenths of an eV.", "Nothing tests how far the two crystals would react in time, or whether this interface could be grown. Other faces, endings or oxygen contents can give very different values."], "caution": "Some of these results are doubtful; see the notes after them.", "substrate": {"formula": "HfGeO4", "space_group": "I4_1/a", "lattice_lengths_A": [4.846, 4.846, 10.453], "face": "(001)", "cells_in_the_ending": 1, "outer_planes_before_relaxing": "O₂, HfGe at 0.9 Å, O₂ at 1.7 Å, O₂ at 2.6 Å", "on_the_relaxed_bare_face": "each element's outermost atom lies at a depth of 0.0 Å for O, 0.7 Å for Ge and 1.0 Å for Hf", "hse06_gap_eV": 6.24, "r2scan_rvv10_gap_without_spin_orbit_coupling_eV": 5.04, "spin_orbit_coupling_included": true, "bare_ionisation_energy_eV": 8.93, "bare_electron_affinity_eV": 2.69}, "film": {"formula": "ScAlN2", "space_group": "Pmc2_1", "lattice_lengths_A": [3.322, 5.916, 4.934], "face": "(010)", "cells_in_the_ending": 1, "outer_planes_before_relaxing": "ScN, AlN at 1.0 Å, AlN at 2.8 Å", "on_the_relaxed_bare_face": "each element's outermost atom lies at a depth of 0.0 Å for Sc, 0.0 Å for N and 0.9 Å for Al", "note": "The lattice lengths are the unstrained crystal's, and the bare levels the strained film's.", "hse06_gap_eV": 4.21, "r2scan_rvv10_gap_without_spin_orbit_coupling_eV": 3.37, "spin_orbit_coupling_included": false, "bare_ionisation_energy_eV": 4.47, "bare_electron_affinity_eV": 0.26}, "fit": "3 cells of ScAlN₂(010) on 2 of HfGeO₄(001), with [001] along [100], in 47.0 Å² and 180 atoms; the film is strained by −1.8% and −2.8% in the plane and +2.2% along its normal", "values": {"valence_offset_eV": 3.1, "conduction_offset_eV": 1.06, "work_of_separation_J_per_m2": 1.61, "shortest_distance_across_A": 1.93, "interface_dipole_eV": -1.36, "alignment": "staggered (type II), with the lower conduction edge in HfGeO₄ and the higher valence edge in ScAlN₂"}, "standard_errors": {}, "definitions": {"valence_offset_eV": "The film's valence edge less the substrate's.", "conduction_offset_eV": "The film's conduction edge less the substrate's.", "work_of_separation_J_per_m2": "The energy to part the interface into two relaxed slabs, with the film still strained.", "shortest_distance_across_A": "The shortest distance between an atom of the substrate and one of the film.", "interface_dipole_eV": "How far joining raises the film's levels against the substrate's, from where a common vacuum level puts them."}, "search": ["the learned potential PET-MAD, with D3's dispersion, relaxed 32 placings, and has a work of separation of 1.75 J/m² for this one", "HfGeO₄ ends, before relaxing and in one cell of its face, in O₂, HfGe at 0.9 Å, O₂ at 1.7 Å, O₂ at 2.6 Å", "ScAlN₂ ends, before relaxing and in one cell of its face, in ScN, AlN at 1.0 Å, AlN at 2.8 Å", "ScAlN₂'s indices are on its ordered cell's axes, and its (010) is the (10-10) face of its parent wurtzite"], "other_endings": [], "bonding": "shortest distance across 1.93 Å (N–Ge, the film's atom first); contacts within 1.17 times their covalent radii and 0.7 Å of both atoms' shortest: N–Ge 4.3 per nm² at 1.93–2.08 Å, Sc–O 12.8 per nm² at 2.08–2.58 Å", "structure": {"cell_A": [[4.846, 0.0, 0.0], [0.0, 9.691, 0.0], [0.0, 0.0, 56.0]], "symbols": "O O Hf Ge O O O O Hf Ge O O O O Hf Ge O O O O Hf Ge O O O O Hf Ge O O O O Hf Ge O O O O Hf Ge O O O O Hf Ge O O O O Hf Ge O O O O Hf Ge O O O O Hf Ge O O O O Hf Ge O O O O Hf Ge O O O O Hf Ge O O Sc N Al N N Al N Sc Sc N Al N N Al N Sc Sc N Al N N Al N Sc Sc N Al N N Al N Sc Sc N Al N N Al N Sc Sc N Al N N Al N Sc Sc N Al N N Al N Sc Sc N Al N N Al N Sc Sc N Al N N Al N Sc Sc N Al N N Al N Sc Sc N Al N N Al N Sc Sc N Al N N Al N Sc", "substrate_atoms": 84, "positions_from_the_learned_potential_A": [[3.8, 3.6, 7.21], [1.05, 1.24, 7.21], [2.42, 2.42, 8.19], [0.0, 9.69, 7.93], [3.6, 0.88, 8.88], [1.24, 3.97, 8.88], [1.32, 1.58, 9.9], [3.52, 3.27, 9.9], [2.42, 9.69, 10.71], [4.85, 2.42, 10.72], [0.84, 3.73, 11.57], [4.0, 1.12, 11.57], [1.58, 1.12, 12.48], [3.26, 3.72, 12.48], [0.0, 0.0, 13.35], [2.42, 2.42, 13.35], [1.12, 3.26, 14.21], [3.72, 1.58, 14.21], [3.72, 4.01, 15.1], [1.12, 0.84, 15.1], [0.0, 2.42, 15.96], [2.42, 0.0, 15.96], [3.26, 1.3, 16.82], [1.58, 3.54, 16.82], [4.01, 3.54, 17.71], [0.84, 1.3, 17.71], [2.42, 2.42, 18.57], [0.0, 0.0, 18.57], [3.59, 0.87, 19.48], [1.24, 3.97, 19.49], [1.36, 1.58, 20.45], [3.49, 3.28, 20.45], [2.52, 9.66, 21.18], [0.01, 2.44, 21.18], [0.8, 3.72, 22.12], [4.07, 1.12, 22.07], [1.74, 1.2, 23.62], [3.15, 3.55, 23.62], [0.15, 9.67, 23.62], [2.71, 2.22, 24.74], [0.43, 4.04, 25.33], [4.21, 1.18, 24.99], [3.8, 8.45, 7.21], [1.05, 6.09, 7.21], [2.42, 7.27, 8.19], [0.0, 4.84, 7.93], [3.6, 5.72, 8.88], [1.24, 8.81, 8.88], [1.32, 6.42, 9.9], [3.52, 8.11, 9.9], [2.42, 4.84, 10.71], [4.85, 7.27, 10.72], [0.84, 8.58, 11.57], [4.0, 5.96, 11.57], [1.58, 5.97, 12.48], [3.26, 8.57, 12.48], [0.0, 4.85, 13.35], [2.42, 7.27, 13.35], [1.12, 8.11, 14.21], [3.72, 6.43, 14.21], [3.72, 8.85, 15.1], [1.12, 5.68, 15.1], [0.0, 7.27, 15.96], [2.42, 4.85, 15.96], [3.26, 6.15, 16.82], [1.58, 8.39, 16.82], [4.01, 8.39, 17.71], [0.84, 6.15, 17.71], [2.42, 7.27, 18.57], [0.0, 4.85, 18.57], [3.51, 5.66, 19.43], [1.34, 8.88, 19.43], [1.28, 6.43, 20.33], [3.57, 8.11, 20.33], [2.33, 4.88, 21.2], [4.84, 7.25, 21.21], [0.9, 8.59, 21.96], [3.93, 5.95, 21.97], [1.56, 6.03, 23.05], [3.26, 8.54, 23.03], [4.71, 4.84, 23.7], [2.42, 7.28, 24.02], [1.04, 8.2, 24.71], [3.8, 6.41, 24.69], [2.32, 8.78, 48.79], [0.26, 8.78, 48.76], [4.71, 0.7, 47.86], [2.79, 0.7, 47.7], [0.36, 0.7, 46.04], [2.23, 0.7, 45.91], [2.6, 8.78, 44.95], [4.76, 8.78, 44.9], [2.34, 8.78, 42.82], [0.18, 8.78, 42.77], [4.66, 0.7, 41.79], [2.78, 0.7, 41.67], [0.36, 0.7, 40.01], [2.24, 0.7, 39.89], [2.6, 8.78, 38.91], [4.76, 8.77, 38.86], [2.34, 8.78, 36.77], [0.18, 8.78, 36.72], [4.66, 0.7, 35.75], [2.78, 0.7, 35.62], [0.36, 0.7, 33.96], [2.24, 0.7, 33.84], [2.6, 8.78, 32.86], [4.76, 8.77, 32.81], [2.35, 8.84, 30.72], [0.18, 8.83, 30.68], [4.68, 0.74, 29.65], [2.8, 0.76, 29.52], [0.41, 0.74, 27.88], [2.29, 0.66, 27.72], [2.77, 8.76, 26.92], [4.82, 8.77, 26.75], [2.32, 2.32, 48.79], [0.26, 2.31, 48.76], [4.71, 3.93, 47.86], [2.79, 3.93, 47.7], [0.36, 3.93, 46.04], [2.23, 3.93, 45.91], [2.6, 2.32, 44.95], [4.76, 2.32, 44.9], [2.34, 2.31, 42.82], [0.18, 2.32, 42.77], [4.66, 3.93, 41.79], [2.78, 3.93, 41.67], [0.36, 3.93, 40.01], [2.24, 3.93, 39.89], [2.6, 2.32, 38.91], [4.76, 2.31, 38.86], [2.34, 2.31, 36.77], [0.18, 2.32, 36.72], [4.66, 3.93, 35.75], [2.78, 3.93, 35.62], [0.36, 3.93, 33.96], [2.24, 3.93, 33.84], [2.6, 2.32, 32.86], [4.76, 2.31, 32.81], [2.33, 2.32, 30.73], [0.17, 2.32, 30.71], [4.64, 3.94, 29.76], [2.76, 3.92, 29.61], [0.32, 3.91, 28.02], [2.2, 4.01, 27.83], [2.47, 2.37, 26.59], [0.11, 2.42, 26.71], [2.32, 5.55, 48.79], [0.26, 5.54, 48.76], [4.71, 7.16, 47.86], [2.79, 7.16, 47.7], [0.36, 7.16, 46.04], [2.23, 7.16, 45.91], [2.6, 5.55, 44.95], [4.76, 5.55, 44.9], [2.34, 5.54, 42.82], [0.18, 5.55, 42.77], [4.66, 7.16, 41.79], [2.78, 7.16, 41.67], [0.36, 7.16, 40.01], [2.24, 7.16, 39.89], [2.6, 5.55, 38.91], [4.76, 5.54, 38.86], [2.34, 5.54, 36.77], [0.18, 5.55, 36.72], [4.66, 7.16, 35.75], [2.78, 7.16, 35.62], [0.36, 7.16, 33.96], [2.24, 7.16, 33.84], [2.6, 5.55, 32.86], [4.76, 5.54, 32.81], [2.33, 5.57, 30.74], [0.16, 5.57, 30.7], [4.66, 7.2, 29.71], [2.78, 7.21, 29.66], [0.37, 7.2, 27.94], [2.27, 7.2, 27.84], [2.65, 5.57, 27.06], [4.67, 5.53, 26.8]], "relaxed_positions_A": [[3.8, 3.6, 7.21], [1.05, 1.24, 7.21], [2.42, 2.42, 8.19], [0.0, 9.69, 7.93], [3.6, 0.88, 8.88], [1.24, 3.97, 8.88], [1.32, 1.58, 9.9], [3.52, 3.27, 9.9], [2.42, 9.69, 10.71], [4.85, 2.42, 10.72], [0.84, 3.73, 11.57], [4.0, 1.12, 11.57], [1.58, 1.12, 12.48], [3.26, 3.72, 12.48], [0.0, 0.0, 13.35], [2.42, 2.42, 13.35], [1.12, 3.26, 14.21], [3.72, 1.58, 14.21], [3.72, 4.01, 15.1], [1.12, 0.84, 15.1], [0.0, 2.42, 15.96], [2.42, 0.0, 15.96], [3.26, 1.3, 16.82], [1.58, 3.54, 16.82], [4.01, 3.54, 17.71], [0.84, 1.3, 17.71], [2.42, 2.42, 18.57], [0.0, 0.0, 18.57], [3.55, 0.86, 19.41], [1.28, 4.0, 19.46], [1.35, 1.61, 20.38], [3.53, 3.32, 20.38], [2.48, 9.72, 21.21], [0.05, 2.51, 21.16], [0.78, 3.84, 22.05], [4.04, 1.18, 21.92], [1.69, 1.31, 23.21], [3.11, 3.74, 23.3], [0.07, 9.75, 23.49], [2.58, 2.36, 24.41], [0.33, 3.83, 25.14], [4.09, 1.4, 24.63], [3.8, 8.45, 7.21], [1.05, 6.09, 7.21], [2.42, 7.27, 8.19], [0.0, 4.84, 7.93], [3.6, 5.72, 8.88], [1.24, 8.81, 8.88], [1.32, 6.42, 9.9], [3.52, 8.11, 9.9], [2.42, 4.84, 10.71], [4.85, 7.27, 10.72], [0.84, 8.58, 11.57], [4.0, 5.96, 11.57], [1.58, 5.97, 12.48], [3.26, 8.57, 12.48], [0.0, 4.85, 13.35], [2.42, 7.27, 13.35], [1.12, 8.11, 14.21], [3.72, 6.43, 14.21], [3.72, 8.85, 15.1], [1.12, 5.68, 15.1], [0.0, 7.27, 15.96], [2.42, 4.85, 15.96], [3.26, 6.15, 16.82], [1.58, 8.39, 16.82], [4.01, 8.39, 17.71], [0.84, 6.15, 17.71], [2.42, 7.27, 18.57], [0.0, 4.85, 18.57], [3.56, 5.7, 19.44], [1.32, 8.86, 19.41], [1.34, 6.41, 20.39], [3.55, 8.15, 20.33], [2.43, 4.85, 21.29], [4.85, 7.28, 21.15], [0.85, 8.63, 21.9], [3.96, 6.03, 22.0], [1.66, 6.19, 23.41], [3.2, 8.62, 23.16], [4.84, 5.04, 23.7], [2.48, 7.51, 24.5], [0.87, 8.42, 24.64], [4.0, 6.46, 24.84], [2.22, 8.57, 48.53], [0.16, 8.57, 48.5], [4.62, 0.5, 47.6], [2.7, 0.5, 47.44], [0.26, 0.5, 45.78], [2.14, 0.5, 45.65], [2.51, 8.57, 44.69], [4.66, 8.57, 44.64], [2.24, 8.57, 42.56], [0.08, 8.57, 42.51], [4.57, 0.49, 41.54], [2.69, 0.5, 41.41], [0.26, 0.49, 39.75], [2.14, 0.49, 39.63], [2.51, 8.57, 38.65], [4.66, 8.57, 38.6], [2.24, 8.57, 36.51], [0.08, 8.57, 36.46], [4.57, 0.49, 35.49], [2.69, 0.5, 35.36], [0.26, 0.49, 33.71], [2.14, 0.49, 33.58], [2.51, 8.57, 32.6], [4.66, 8.57, 32.55], [2.25, 8.52, 30.44], [0.1, 8.51, 30.41], [4.59, 0.37, 29.32], [2.71, 0.37, 29.11], [0.3, 0.35, 27.51], [2.18, 0.31, 27.32], [2.63, 8.27, 26.42], [4.75, 8.31, 26.48], [2.22, 2.11, 48.53], [0.16, 2.11, 48.5], [4.62, 3.73, 47.6], [2.7, 3.73, 47.44], [0.26, 3.73, 45.78], [2.14, 3.73, 45.65], [2.51, 2.11, 44.69], [4.66, 2.11, 44.64], [2.24, 2.11, 42.56], [0.08, 2.11, 42.51], [4.57, 3.72, 41.54], [2.69, 3.73, 41.41], [0.26, 3.72, 39.75], [2.14, 3.72, 39.63], [2.51, 2.11, 38.65], [4.66, 2.11, 38.6], [2.24, 2.11, 36.51], [0.08, 2.11, 36.46], [4.57, 3.72, 35.49], [2.69, 3.73, 35.36], [0.26, 3.72, 33.71], [2.14, 3.72, 33.58], [2.51, 2.11, 32.6], [4.66, 2.11, 32.55], [2.24, 1.92, 30.45], [0.08, 1.92, 30.43], [4.53, 3.57, 29.56], [2.65, 3.55, 29.4], [0.21, 3.54, 27.83], [2.08, 3.65, 27.62], [2.31, 2.11, 26.3], [-0.0, 2.12, 26.45], [2.22, 5.34, 48.53], [0.16, 5.34, 48.5], [4.62, 6.96, 47.6], [2.7, 6.96, 47.44], [0.26, 6.96, 45.78], [2.14, 6.96, 45.65], [2.51, 5.34, 44.69], [4.66, 5.34, 44.64], [2.24, 5.34, 42.56], [0.08, 5.34, 42.51], [4.57, 6.95, 41.54], [2.69, 6.96, 41.41], [0.26, 6.95, 39.75], [2.14, 6.95, 39.63], [2.51, 5.34, 38.65], [4.66, 5.34, 38.6], [2.24, 5.34, 36.51], [0.08, 5.34, 36.46], [4.57, 6.95, 35.49], [2.69, 6.96, 35.36], [0.26, 6.95, 33.71], [2.14, 6.95, 33.58], [2.51, 5.34, 32.6], [4.66, 5.34, 32.55], [2.23, 5.22, 30.5], [0.08, 5.22, 30.46], [4.57, 6.86, 29.52], [2.7, 6.87, 29.41], [0.3, 6.86, 27.77], [2.16, 6.78, 27.63], [2.53, 5.2, 26.82], [4.55, 5.18, 26.69]], "largest_force_eV_per_A": 0.058}, "notes_on_the_results": {"warnings": ["The crystals have begun to react or mix, and the values include that. These atoms have lost at least half of their shortest bonds to their own crystal, and are bonded to the other: 1 O of HfGeO₄ (from Ge to Sc)."]}, "run_times": ["structure search with the learned potential PET-MAD and D3 (180 atoms): 562 s on 16 vCPUs (AMD EPYC).", "r²SCAN+rVV10 potentials and edges of a bulk crystal in our DFT code, 2 runs (8 to 12 atoms): 4 to 6 s each on 16 vCPUs (AMD EPYC).", "HSE06 band edges of a bulk crystal in our DFT code, 2 runs (8 to 12 atoms): 5 to 11 s each on 16 vCPUs (AMD EPYC).", "r²SCAN+rVV10 relaxation of a slab in our DFT code, 4 runs (84 to 180 atoms): 62 to 1,742 s each on 16 vCPUs (Intel Xeon).", "r²SCAN+rVV10 single point of a slab in our DFT code, 3 runs (84 to 180 atoms): 55 to 215 s each on 16 vCPUs (Intel Xeon)."]}